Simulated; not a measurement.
{"formula": "HfPt5Sb", "space_group": "P4/mmm", "property": "plasma frequency and Fermi velocity", "method": {"name": "r²SCAN", "program": "The DFT code and BoltzTraP2 26.3.1", "known_error": "In our tests on 28 metals, its plasma frequencies missed the measured ones by 13% in the median and were mostly too high, most of all in the magnets Fe and FeSn, at 1.7 and 2.6 times the measured."}, "notes": ["BoltzTraP2 interpolated the bands from 405 irreducible k-points. The sums over the Fermi surface are at 300 K, without spin–orbit coupling. The plasma frequency is Drude's, unscreened. All electrons are taken to have one mean free path λ, which isn't calculated. Correlations that make electrons heavier are left out."], "values": {"plasma_frequency_eV": 3.17, "rms_fermi_velocity_1e5_m_per_s": 4.01, "resistivity_times_mean_free_path_1e-16_ohm_m2": 21.3, "lowest_plasma_frequency_eV": 3.07, "highest_plasma_frequency_eV": 3.22, "resistivity_times_mean_free_path_along_best_axis_1e-16_ohm_m2": 21.0, "resistivity_times_mean_free_path_along_worst_axis_1e-16_ohm_m2": 22.1}, "structure": {"cell": {"a": 4.014, "c": 7.65}, "sites": [["Hf", "1a", 0, 0, 0], ["Pt", "1c", 0.5, 0.5, 0], ["Pt", "4i", 0, 0.5, 0.2591], ["Sb", "1d", 0.5, 0.5, 0.5]], "relaxed_in": "r²SCAN", "starting_structure": "a guess, made by putting other elements into another crystal's structure, and relaxing or resizing it with learned potentials"}, "ground_state": {"method": "r²SCAN", "program": "dft", "energy_above_hull_meV_per_atom": 11, "magnetic_order": "none"}, "notes_on_the_results": {"notes": ["The plasma frequency is 3.22 eV in the ab plane and 3.07 along c, with a root mean square of 3.17. On their own k-mesh, these sums have 0.42 states per eV and atom at the Fermi level.", "The resistivity times λ is 21.0 × 10⁻¹⁶ Ω m² in the ab plane and 22.1 along c, with a harmonic mean of 21.3."]}, "run_times": {"this_property": ["r²SCAN single point with band energies, 2 runs (7 atoms, 384 k-points): 16 s (bands at 72 k-points) and 19 s (bands at 160 k-points) on 4 vCPUs (AMD EPYC).", "r²SCAN single point with band energies, 3 runs (7 atoms, 384 k-points): from 9 s (bands at 320 k-points) to 14 s (bands at 405 k-points) on 16 vCPUs (AMD EPYC), summing to 34 s.", "BoltzTraP2, band interpolation and Boltzmann transport, 3 runs (7 atoms, 6 bands): from 5 s (72 irreducible k-points) to 6 s (160 irreducible k-points) on 4 vCPUs (AMD EPYC), summing to 16 s.", "Together these used 12 vCPU-minutes."]}}